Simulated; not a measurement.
{"series": "O replaced by 2 Br (1/3 for each (1×1) cell), on bare (110) faces of the class: oxide", "what_changes": "the material, and with it the slab's cell and thickness", "about": "These values are gathered from the members' own records, and the series may have further members that aren't given here. A pair of members is compared in the methods that have both. The methods disagree on it if two put it in opposite orders, each by more than any stated margin, and it's otherwise too close to tell if one is within that margin. Signs are counted likewise. A percentage is null where the mean size is within the margin. Agreement between methods doesn't show that they're right.", "quantities": [{"quantity": "the mean energy of O(surface) + 2 HBr(g) → 2 Br(surface) + H₂O(g), in eV", "methods_and_checks": ["r²SCAN+rVV10, on the lowest structures that a search on learned potentials and DFT's relaxations found. A mean or a change counts from the starting surface. RPBE, rev-vdW-DF2 and HSE06 are single points on the r²SCAN+rVV10 structures and lattice, and of those only rev-vdW-DF2 has dispersion. The cell keeps the untreated lattice, so a modified layer can be strained. Energies have no zero-point, thermal or spin–orbit terms, and none is a barrier. These values haven't been checked against measurements."], "members": [{"member": "bare rutile GeO₂(110), at 1.9 per nm²", "note": "The added atoms lie on the surface, and break none of its back bonds.", "r²SCAN+rVV10": -1.3, "RPBE": -0.41, "rev-vdW-DF2": -1.15, "HSE06": -0.9}, {"member": "bare rutile SnO₂(110), at 1.6 per nm²", "note": "The added atoms lie on the surface, and break none of its back bonds.", "r²SCAN+rVV10": -2.56, "RPBE": -1.54, "rev-vdW-DF2": -2.24, "HSE06": -2.2}, {"member": "bare rutile TiO₂(110), at 1.7 per nm²", "note": "Back bonds broken in the cell, besides those of the atoms that were exchanged: 2. Added atoms that lie beneath a neighbour: 0.", "r²SCAN+rVV10": -1.27, "RPBE": -0.38, "rev-vdW-DF2": -1.08, "HSE06": -0.86}], "agreement": {"margin": 0.03, "all methods": {"on_each_member's_sign": {"agree": 3, "disagree": 0}, "on_each_pair's_order": {"agree": 2, "disagree": 0, "too_close_to_tell": 1}}, "RPBE against r²SCAN+rVV10": {"on_each_member's_sign": {"agree": 3, "disagree": 0}, "on_each_pair's_order": {"agree": 2, "disagree": 0, "too_close_to_tell": 1}, "mean_difference": 0.933, "mean_absolute_difference_as_percent_of_the_mean_size": 54.6, "mean_absolute_difference_in_changes_between_members_as_percent_of_their_mean_size": 10.1}, "rev-vdW-DF2 against r²SCAN+rVV10": {"on_each_member's_sign": {"agree": 3, "disagree": 0}, "on_each_pair's_order": {"agree": 2, "disagree": 0, "too_close_to_tell": 1}, "mean_difference": 0.22, "mean_absolute_difference_as_percent_of_the_mean_size": 12.9, "mean_absolute_difference_in_changes_between_members_as_percent_of_their_mean_size": 13.2}, "HSE06 against r²SCAN+rVV10": {"on_each_member's_sign": {"agree": 3, "disagree": 0}, "on_each_pair's_order": {"agree": 2, "disagree": 0, "too_close_to_tell": 1}, "mean_difference": 0.39, "mean_absolute_difference_as_percent_of_the_mean_size": 22.8, "mean_absolute_difference_in_changes_between_members_as_percent_of_their_mean_size": 3.9}}}, {"quantity": "the rise of the vacuum level over the slab's inside, in eV", "methods_and_checks": [{"for": ["bare rutile GeO₂(110), at 1.9 per nm²", "bare rutile SnO₂(110), at 1.6 per nm²"], "about": "r²SCAN+rVV10, on the lowest structures that a search on learned potentials and DFT's relaxations found. A mean or a change counts from the starting surface. RPBE, rev-vdW-DF2 and HSE06 are single points on the r²SCAN+rVV10 structures and lattice, and of those only rev-vdW-DF2 has dispersion. The cell keeps the untreated lattice, so a modified layer can be strained. Energies have no zero-point, thermal or spin–orbit terms, and none is a barrier. These values haven't been checked against measurements."}, {"for": ["bare rutile TiO₂(110), at 1.7 per nm²"], "about": "r²SCAN+rVV10, on the lowest structures that a search on learned potentials and DFT's relaxations found. A mean or a change counts from the starting surface. RPBE, rev-vdW-DF2 and HSE06 are single points on the r²SCAN+rVV10 structures and lattice, and of those only rev-vdW-DF2 has dispersion. The cell keeps the untreated lattice, so a modified layer can be strained. Energies have no zero-point, thermal or spin–orbit terms, and none is a barrier. These values haven't been checked against measurements. A rebuilt layer's shift of levels depends on the structure that its search ended in, which all the methods share. In 76 such layers a second search moved it by a mean 22% (0.24 eV) in r²SCAN+rVV10, and by up to 2 eV, with a change of sign. It moved 78 plain overlayers' shifts by a mean 4%, and seven of those by 0.05 to 0.5 eV."}], "members": [{"member": "bare rutile GeO₂(110), at 1.9 per nm²", "r²SCAN+rVV10": -0.17, "RPBE": -0.14, "rev-vdW-DF2": -0.23, "HSE06": -0.19}, {"member": "bare rutile SnO₂(110), at 1.6 per nm²", "r²SCAN+rVV10": 0.11, "RPBE": 0.15, "rev-vdW-DF2": 0.06, "HSE06": 0.09}, {"member": "bare rutile TiO₂(110), at 1.7 per nm²", "r²SCAN+rVV10": 0.6, "RPBE": 0.62, "rev-vdW-DF2": 0.5, "HSE06": 0.61}], "agreement": {"margin": 0.03, "all methods": {"on_each_member's_sign": {"agree": 3, "disagree": 0}, "on_each_pair's_order": {"agree": 3, "disagree": 0}}, "RPBE against r²SCAN+rVV10": {"on_each_member's_sign": {"agree": 3, "disagree": 0}, "on_each_pair's_order": {"agree": 3, "disagree": 0}, "mean_difference": 0.03, "mean_absolute_difference_as_percent_of_the_mean_size": 10.2, "mean_absolute_difference_in_changes_between_members_as_percent_of_their_mean_size": 2.6}, "rev-vdW-DF2 against r²SCAN+rVV10": {"on_each_member's_sign": {"agree": 3, "disagree": 0}, "on_each_pair's_order": {"agree": 3, "disagree": 0}, "mean_difference": -0.07, "mean_absolute_difference_as_percent_of_the_mean_size": 23.9, "mean_absolute_difference_in_changes_between_members_as_percent_of_their_mean_size": 6.5}, "HSE06 against r²SCAN+rVV10": {"on_each_member's_sign": {"agree": 3, "disagree": 0}, "on_each_pair's_order": {"agree": 3, "disagree": 0}, "mean_difference": -0.01, "mean_absolute_difference_as_percent_of_the_mean_size": 5.7, "mean_absolute_difference_in_changes_between_members_as_percent_of_their_mean_size": 3.9}}}]}